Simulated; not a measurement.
{"title": "Ordered monolayers of R–PO(OH)₂ (R = 1H,1H,2H,2H-perfluorohexyl) on bare rutile SnO₂(110)", "method": "Plane-wave PAW DFT in VASP 6.6.1, at 0 K with no vibrations. rev-vdW-DF2 relaxed the structures, and r²SCAN+rVV10, optB88-vdW and BEEF-vdW are single points on those. The three vdW-DFs use VASP's recommended PAW datasets at 500 eV, and r²SCAN+rVV10 harder ones at 600 eV. The single points have real-space projectors, a dipole correction and on a metal a finer mesh of k-points than the relaxations. Smearing is Gaussian, of 0.15 eV on a metal and otherwise 0.03, and energies are extrapolated to none. At each density, rigid molecules with extended chains were packed from random starts, the learned potential PET-MAD-S with D3 relaxed and varied the best of those, and DFT relaxed the lowest few. The free molecule is the lowest of up to four conformers, with its chain extended. A second search on the potential began from the lowest arrangements of the heads and their protons that it had found with ethyl tails.", "known_errors": "This kind of calculation missed our marks against measured monolayers, each of which was compared at its measured density, or else at the one with the lowest energy per molecule. For 33 layers the change of work function was off by 0.5 to 0.6 eV (69 to 87%, by the functional), mostly too negative, which is about as poor as guessing one value. Only 8 of those were measured from a clean face, and there rev-vdW-DF2 was off by 0.4 eV (56%). The tilts of 22 were off by 23° (109%), mostly too large. The thicknesses of 13 were off by 18%, and the densities of 18 by 19%, both mostly too small. The energies are unchecked. A second, harder search of 55 random layers found a packing over 0.1 eV lower for 3 of them, by up to 0.3 eV (16%). It moved their changes of work function, which depend strongly on the packing, by about 0.14 eV (12%) on average, and by up to 1.6 eV. Finer k-points moved 16 layers' energies by at most 0.02 eV (0.3% on average). The layer is a perfect crystal with at most three molecules in its cell, on a flat face. So small a cell can space the heads unevenly, which overstates a layer's crowding. A real layer has disordered chains, domains and pinholes, and may rebuild the face, as thiolates do on Cu, Ag and Au by binding adatoms. The search started from the stated form of the head, with acidic protons free to move, so another form may be lower. No barrier to forming the layer, or to its falling apart, was calculated. The energies leave out the entropy that a gas loses on binding, and any solvent, so they don't by themselves say which density forms. ", "face": {"name": "bare rutile SnO₂(110)", "made": "The slab was cut from the bulk crystal, with 4 trilayers, of which the lowest 2 are held. Its back is bare and relaxed. It keeps the lattice constants of r²SCAN+rVV10, and was relaxed again in each layer's own cell.", "caveat": "Binding on this face changes with the number of layers. On the bare slab, split water is bound about 0.1 eV (6%) more weakly than with five or six."}, "molecule": {"formula": "C₆H₆F₉O₃P", "smiles": "OP(=O)(O)CCC(F)(F)C(F)(F)C(F)(F)C(F)(F)F", "R": "1H,1H,2H,2H-perfluorohexyl"}, "equation": "R–PO(OH)₂ → RPO₃H* + H*", "notation": "* marks what is on the face, and a negative energy is downhill from the clean face and the gas. The H* is on one of the face's anions. A tilt is from the face's normal, and the thickness runs from the clean face's highest atom to each molecule's highest, both other than H, and is averaged over the cell's molecules. The change of work function is that of the vacuum level over the face, against that under the slab. It leaves out band bending.", "layers": [{"molecules_per_nm²": 3.11, "area_per_molecule_Å²": 32.2, "molecules_in_the_cell": 2, "k_points": "2×3", "energy_of_the_equation_per_molecule_eV": {"rev-vdW-DF2": -3.59, "r²SCAN+rVV10": -4.17, "optB88-vdW": -4.01, "BEEF-vdW": -3.1}, "energy_per_area_in_rev-vdW-DF2_eV_per_nm²": -11.2, "change_of_work_function_eV": {"rev-vdW-DF2": 0.12, "r²SCAN+rVV10": 0.1, "optB88-vdW": 0.13, "BEEF-vdW": 0.2}, "tilt_of_each_tail_degrees": [49, 48], "thickness_Å": 8.3, "gauche_bonds_within_the_cell's_tails": 0, "each_molecule's_bonds_to_the_face_Å": ["O–Sn 2.08", "O–Sn 2.10, O–Sn 2.13"], "packings_relaxed_with_the_potential": 479, "DFT's_other_packings_above_it_eV_per_molecule": [0.04, 0.08], "doubts": ["Some of these results are doubtful; see the notes after them."], "notes_on_the_results": {"doubts": ["A proton has passed between the cell's heads, which hold 0 and 2 acidic H, so the equation gives only their average form."]}}, {"molecules_per_nm²": 2.33, "area_per_molecule_Å²": 42.9, "molecules_in_the_cell": 1, "k_points": "3×3", "energy_of_the_equation_per_molecule_eV": {"rev-vdW-DF2": -4.16, "r²SCAN+rVV10": -4.81, "optB88-vdW": -4.53, "BEEF-vdW": -3.58}, "energy_per_area_in_rev-vdW-DF2_eV_per_nm²": -9.7, "change_of_work_function_eV": {"rev-vdW-DF2": -0.04, "r²SCAN+rVV10": -0.05, "optB88-vdW": -0.03, "BEEF-vdW": 0.05}, "tilt_of_each_tail_degrees": [62], "thickness_Å": 6.6, "gauche_bonds_within_the_cell's_tails": 0, "each_molecule's_bonds_to_the_face_Å": ["O–Sn 2.07, O–Sn 2.08"], "packings_relaxed_with_the_potential": 240, "DFT's_other_packings_above_it_eV_per_molecule": [0.04, 0.07], "notes_on_the_results": {"doubts": ["Protons moved as it relaxed. In each cell the molecules have given 2 to the face, where by the equation they give 1. The values are of the relaxed structure."]}}, {"molecules_per_nm²": 1.86, "area_per_molecule_Å²": 53.7, "molecules_in_the_cell": 2, "k_points": "1×2", "energy_of_the_equation_per_molecule_eV": {"rev-vdW-DF2": -4.29, "r²SCAN+rVV10": -4.97, "optB88-vdW": -4.66, "BEEF-vdW": -3.67}, "energy_per_area_in_rev-vdW-DF2_eV_per_nm²": -8.0, "change_of_work_function_eV": {"rev-vdW-DF2": -0.06, "r²SCAN+rVV10": -0.08, "optB88-vdW": -0.06, "BEEF-vdW": 0.01}, "tilt_of_each_tail_degrees": [64, 89], "thickness_Å": 5.5, "gauche_bonds_within_the_cell's_tails": 1, "each_molecule's_bonds_to_the_face_Å": ["O–Sn 2.07, O–Sn 2.07", "O–Sn 2.05, O–Sn 2.07"], "packings_relaxed_with_the_potential": 478, "DFT's_other_packings_above_it_eV_per_molecule": [0.06], "notes_on_the_results": {"doubts": ["Protons moved as it relaxed. In each cell the molecules have given 4 to the face, where by the equation they give 2. The values are of the relaxed structure."]}}], "between_the_densities": {"molecules_per_nm²_with_the_lowest_energy_per_molecule": {"rev-vdW-DF2": 1.86, "r²SCAN+rVV10": 1.86, "optB88-vdW": 1.86, "BEEF-vdW": 1.86}, "one_density_is_within_0.05_eV_of_the_lowest_in_every_method": true, "energy_of_each_added_molecule_eV": {"from 1.86 to 2.33 per nm²": {"rev-vdW-DF2": -3.6, "r²SCAN+rVV10": -4.2, "optB88-vdW": -4.0, "BEEF-vdW": -3.2}, "from 2.33 to 3.11 per nm²": {"rev-vdW-DF2": -1.9, "r²SCAN+rVV10": -2.2, "optB88-vdW": -2.5, "BEEF-vdW": -1.7}}, "note": "An added molecule's energy is a small difference between two layers, which magnifies their errors several times."}, "structure_of_one_layer": {"molecules_per_nm²": 3.11, "cell_Å": [[-9.087, 1.833, 0.0], [1.224, -7.332, 0.0], [0.0, 0.0, 42.0]], "atoms_Å": ["O -4.55 0.92 1.00 held", "Sn -2.62 -1.83 2.57 held", "Sn -2.01 -5.50 2.16 held", "O -2.03 0.10 2.29 held", "O -3.22 -3.77 2.29 held", "O -4.55 0.92 3.62 held", "O -2.62 -1.83 4.56 held", "Sn -4.55 0.92 5.63 held", "Sn -3.93 -2.75 5.90 held", "O -2.76 -4.42 5.74 held", "O -1.26 -6.58 5.75 held", "O -2.62 -1.83 7.17 held", "O -4.55 0.92 7.78", "Sn -2.63 -1.83 9.24", "Sn -2.02 -5.50 9.11", "O -2.06 0.15 9.20", "O -3.19 -3.81 9.20", "O -4.55 0.91 10.46", "O 0.01 0.05 11.31", "Sn -4.57 0.97 12.55", "Sn -3.98 -2.73 12.64", "O -2.78 -4.38 12.43", "O -1.28 -6.57 12.49", "O -2.57 -1.87 13.95", "O -0.70 -4.58 1.00 held", "Sn -0.00 -0.00 2.57 held", "Sn 0.61 -3.67 2.16 held", "O -7.27 -3.56 2.29 held", "O -0.60 -1.94 2.29 held", "O -0.70 -4.58 3.62 held", "O -0.00 0.00 4.56 held", "Sn -0.70 -4.58 5.63 held", "Sn -1.31 -0.92 5.90 held", "O -0.14 -2.59 5.74 held", "O -7.72 -2.91 5.75 held", "O -0.00 -0.00 7.17 held", "O -0.71 -4.57 7.77", "Sn -0.00 0.01 9.25", "Sn 0.61 -3.66 9.09", "O -7.31 -3.51 9.16", "O -0.57 -1.97 9.23", "O -0.68 -4.59 10.44", "O -5.31 -3.59 11.29", "Sn -0.73 -4.57 12.51", "Sn -1.32 -0.91 12.55", "O -0.16 -2.59 12.54", "O -7.77 -2.87 12.73", "O -0.02 -0.06 13.96", "O -7.17 -0.92 1.00 held", "Sn -5.24 -3.67 2.57 held", "Sn -5.86 -0.00 2.16 held", "O -4.65 -1.73 2.29 held", "O -5.84 -5.60 2.29 held", "O -7.17 -0.92 3.62 held", "O -5.24 -3.67 4.56 held", "Sn -7.17 -0.92 5.63 held", "Sn -6.56 -4.58 5.90 held", "O -6.61 1.08 5.74 held", "O -5.10 -1.08 5.75 held", "O -5.24 -3.67 7.17 held", "O -7.18 -0.90 7.78", "Sn -5.25 -3.66 9.25", "Sn -5.86 0.00 9.11", "O -4.68 -1.68 9.17", "O -5.81 -5.64 9.20", "O -7.16 -0.94 10.47", "O -2.67 -1.82 11.30", "Sn -7.18 -0.88 12.55", "Sn -6.55 -4.54 12.68", "O -6.63 1.10 12.53", "O -5.12 -1.02 12.65", "O -5.21 -3.69 13.95", "O -7.23 -0.65 14.61", "P -6.95 -1.41 15.91", "O -5.69 -2.30 15.89", "O -8.21 -2.25 16.30", "C -6.68 -0.26 17.25", "C -7.79 0.77 17.46", "C -7.63 1.36 18.85", "F -7.78 0.37 19.80", "F -6.34 1.87 18.98", "C -8.61 2.49 19.23", "F -8.30 3.61 18.50", "F -9.87 2.11 18.87", "C -8.62 2.85 20.76", "F -9.40 1.95 21.42", "F -7.35 2.77 21.26", "C -9.16 4.28 21.08", "F -9.40 4.38 22.41", "F -8.24 5.21 20.74", "F -10.30 4.52 20.41", "H -8.91 -2.40 15.58", "H -6.56 -0.89 18.15", "H -5.71 0.22 17.06", "H -7.73 1.58 16.71", "H -8.79 0.32 17.40", "O -0.99 -4.72 14.62", "P -1.79 -5.90 15.35", "O -0.91 -7.14 15.47", "O -3.14 -6.18 14.63", "C -2.10 -5.28 17.01", "C -2.86 -3.95 17.14", "C -2.54 -3.37 18.51", "F -2.63 -4.35 19.48", "F -1.23 -2.92 18.52", "C -3.44 -2.20 19.00", "F -3.15 -1.09 18.24", "F -4.75 -2.52 18.77", "C -3.29 -1.85 20.52", "F -4.00 -2.77 21.24", "F -1.98 -1.93 20.89", "C -3.82 -0.44 20.93", "F -3.85 -0.35 22.28", "F -3.02 0.53 20.45", "F -5.07 -0.25 20.45", "H -1.48 -8.52 14.69", "H -2.60 -6.08 17.57", "H -1.08 -5.19 17.44", "H -2.54 -3.21 16.39", "H -3.94 -4.09 17.04", "H -5.51 -2.96 15.02", "H -0.62 0.27 14.71"]}, "run_times": ["rev-vdW-DF2 relaxation of a molecule in VASP, with the learned potential PET-MAD-S choosing the steps, 4 runs (25 atoms): 534 to 1,368 s each on 32 vCPUs (AMD EPYC, Intel Xeon).", "single points of a molecule in VASP, in rev-vdW-DF2, optB88-vdW, BEEF-vdW (25 atoms): 725 s on 32 vCPUs (AMD EPYC).", "single points of a molecule in VASP, in r²SCAN+rVV10 (25 atoms): 370 s on 32 vCPUs (AMD EPYC).", "search over packings with the learned potential PET-MAD-S and D3, 20 runs (98 to 170 atoms): 665 to 2,227 s each on 32 vCPUs (AMD EPYC, Intel Xeon).", "rev-vdW-DF2 relaxation in VASP, with the learned potential PET-MAD-S choosing the steps, 14 runs (72 to 170 atoms): 554 to 5,677 s each on 32 vCPUs (AMD EPYC, Intel Xeon).", "single points in VASP, in rev-vdW-DF2, optB88-vdW, BEEF-vdW, 5 runs (72 to 170 atoms): 651 to 1,868 s each on 32 vCPUs (AMD EPYC, Intel Xeon).", "single points in VASP, in r²SCAN+rVV10, 6 runs (48 to 170 atoms): 1,179 to 3,499 s each on 32 vCPUs (AMD EPYC, Intel Xeon).", "single points in VASP, in rev-vdW-DF2, with spin, 3 runs (73 to 170 atoms): 704 to 1,546 s each on 32 vCPUs (AMD EPYC).", "search over packings with the learned potential PET-MAD-S and D3, 10 runs (61 to 73 atoms): 212 to 390 s each on 16 vCPUs (AMD EPYC, Intel Xeon).", "rev-vdW-DF2 relaxation in VASP, with the learned potential PET-MAD-S choosing the steps, 3 runs (48 atoms): 710 to 832 s each on 16 vCPUs (AMD EPYC, Intel Xeon).", "single points in VASP, in rev-vdW-DF2, optB88-vdW, BEEF-vdW (48 atoms): 1,144 s on 16 vCPUs (AMD EPYC)."]}